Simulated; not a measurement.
{"subject": "Segregation of Sc to the Σ5 (310)[001] symmetric tilt boundary of Mo (bcc)", "series": ["Guests at the Σ5 (310)[001] symmetric tilt boundary of Mo (bcc), in which the guest changes", "Sc at the grain boundaries of Mo (bcc), in which the boundary changes", "Sc at the Σ5 (310)[001] symmetric tilt boundary of bcc metals, in which the host changes"], "method": "Plane-wave PAW r²SCAN, at a cutoff of 450 eV, with no spin–orbit coupling, zero-point energy or entropy. The periodic cell has 130 sites and one guest for every 0.78 nm² of the boundary, 9.3 Å from its images. Its size is fixed, and its second boundary, whose atoms are held, is 13.2 Å away. The learned potential PET-MAD proposed forms at the boundary from 19 starts. r²SCAN relaxed 4 of those forms, mostly the likeliest to be lowest. The perfect crystal, in a cell of 128 sites, was searched likewise. The starts had the guest both on sites and in holes, and an atom that it replaces goes to the perfect crystal. A guest beside a vacancy wasn't tried, and a large one may lie lower there. Relaxations ran to 0.015 eV/Å, looser than the program's default, on 5 k-points with a Gaussian smearing of 0.25 eV. Each energy is a single point on 26 k-points, at a smearing of 0.15 eV, with a search for lower electronic states, extrapolated to no smearing. In those the program solves a few k-points and interpolates to the rest, which isn't its default, and the search's trials take a coarser mesh. The other cells' meshes are about as dense. The other methods are such single points on r²SCAN's lowest structures, scaled to their own volume of Mo: PBEsol (300 eV, lengths × 0.9932) and RPBE (300 eV, lengths × 1.008). Neighbours are an element's atoms up to 1.25 times as far as its nearest. A segregation energy is a form's energy less that of the guest's lowest form in the perfect crystal, so a negative one means that the boundary binds it. Whether the guest would dissolve or precipitate isn't tested.", "known_errors": "In our tests on 14 cases in metals, twice the area moved the lowest segregation energy by 0.04 eV on average (6% of the mean size, and at most 0.20 eV), and the change in the work of separation by 0.05 eV on average (5% of the mean size, and at most 0.39 eV). Harder searches on other potentials found a form over 0.05 eV lower, in the bulk or at the boundary, in none of 40 random cases, and on the faces in 1 of 40.", "lab_check": "This sort missed its lab check, of segregation energies in metals. Differences between guests' enthalpies in one metal were off by 0.43 eV, or 139% of their measured size. The median of three of our higher-energy boundaries stood for a polycrystal. Ours is the lowest site's energy at 0 K, while a measurement is made hot, and averages over many sites.", "clean_boundary": {"method": "r²SCAN", "crystal": "bcc", "sigma": 5, "disorientation_deg": 36.87, "energy_J_m2": 1.835, "excess_volume_A": 0.24, "work_of_separation_J_m2": 4.91, "roomiest_hole_radius_A": 2.19, "roomiest_hole_radius_in_the_bulk_A": 1.76, "repeat_in_coincidence_cells": 1, "found_by": "A search of 1,734 trials on interatomic potentials, ranked by the learned PET-MAD, varied the grains' slide, the boundary's number of atoms and its repeat, at the crystal's composition. r²SCAN relaxed the lowest candidates, and this is the lowest of those that ended soundly, or the simplest that ties with it."}, "in_the_perfect_crystal": [{"form": "in place of Mo", "r²SCAN": {"site_without_the_guest": {"neighbours": "14 Mo at a mean 2.91 Å", "Voronoi_volume_A3": 15.6}, "guest_to_neighbours_A": {"Mo": [2.78, 2.78, 2.78, 2.78, 2.78, 2.78, 2.78, 2.78, 3.15, 3.15, 3.15, 3.15, 3.15, 3.15]}, "guest_Voronoi_volume_A3": 16.3, "largest_move_of_the_host_A": 0.05, "guest_Bader_charge_e": 1.36}}], "at_the_boundary": [{"form": "in place of Mo, on the plane (the roomiest site)", "such_places_per_nm2": 6.37, "r²SCAN": {"site_without_the_guest": {"neighbours": "12 Mo at a mean 2.95 Å", "Voronoi_volume_A3": 17.3}, "guest_to_neighbours_A": {"Mo": [2.7, 2.7, 2.78, 2.78, 3.01, 3.01, 3.14, 3.14, 3.15, 3.15, 3.18, 3.18, 3.32, 3.32]}, "guest_Voronoi_volume_A3": 18.4, "largest_move_of_the_host_A": 0.1, "guest_Bader_charge_e": 1.38, "segregation_energy_eV": -0.34}}, {"form": "in place of Mo, 1.2 Å from the plane", "such_places_per_nm2": 12.74, "r²SCAN": {"site_without_the_guest": {"neighbours": "11 Mo at a mean 2.87 Å", "Voronoi_volume_A3": 16.4}, "guest_to_neighbours_A": {"Mo": [2.57, 2.69, 2.76, 2.76, 2.82, 2.89, 3.12, 3.14, 3.15, 3.17, 3.21]}, "guest_Voronoi_volume_A3": 17.6, "largest_move_of_the_host_A": 0.12, "guest_Bader_charge_e": 1.33, "segregation_energy_eV": -0.1}}, {"form": "in place of Mo, 2.1 Å from the plane", "such_places_per_nm2": 12.74, "r²SCAN": {"site_without_the_guest": {"neighbours": "13 Mo at a mean 2.90 Å", "Voronoi_volume_A3": 16.0}, "guest_to_neighbours_A": {"Mo": [2.7, 2.72, 2.79, 2.81, 2.81, 2.84, 2.85, 3.02, 3.12, 3.14, 3.16, 3.19, 3.23]}, "guest_Voronoi_volume_A3": 17.2, "largest_move_of_the_host_A": 0.13, "guest_Bader_charge_e": 1.35, "segregation_energy_eV": 0.09}}, {"form": "in place of Mo, 3.1 Å from the plane (the tightest site)", "such_places_per_nm2": 12.74, "r²SCAN": {"site_without_the_guest": {"neighbours": "13 Mo at a mean 2.88 Å", "Voronoi_volume_A3": 15.6}, "guest_to_neighbours_A": {"Mo": [2.69, 2.76, 2.76, 2.78, 2.78, 2.8, 2.8, 2.83, 3.13, 3.15, 3.15, 3.16, 3.17, 3.27]}, "guest_Voronoi_volume_A3": 16.3, "largest_move_of_the_host_A": 0.11, "guest_Bader_charge_e": 1.35, "segregation_energy_eV": 0.12}}], "lowest_form": {"segregation_energy_eV": {"r²SCAN": -0.34, "PBEsol": -0.29, "RPBE": -0.31}, "agreement": "The methods agree on the sign. In r²SCAN, PBEsol and RPBE the boundary binds the guest. They span 0.05 eV, or 15% of the largest."}, "cohesion": {"method": "The cell is parted at the weakest cut that was found for the clean boundary (others may be as weak) by 13 Å of vacuum, with a dipole correction, and relaxed. The change in the work of separation is the guest's energy on the faces less that in its lowest form at the boundary (Rice and Wang's measure), so a positive one strengthens it and a negative one embrittles it. This is ideal brittle parting, with no plasticity, and it matters only as far as the guest gathers there. r²SCAN relaxed 1 of the potential's forms on the faces.", "lab_check": "This sort passed its lab check, of the sign of a guest's effect on cohesion in metals. Most of those measurements are loose, and the size of the change is unchecked.", "with_the_guest_in_its_lowest_form_on_or_just_under_either_face": {"form": "in place of Mo, 0.4 Å beyond the outermost plane of a face", "r²SCAN": {"site_without_the_guest": {"neighbours": "7 Mo at a mean 2.79 Å"}, "guest_off_that_site_A": 0.44, "guest_to_neighbours_A": {"Mo": [2.85, 2.85, 2.88, 2.88, 3.18, 3.18, 3.22, 3.29]}, "largest_move_of_the_host_A": 0.09, "guest_Bader_charge_e": 1.31, "change_in_work_function_eV": -0.24, "segregation_energy_eV": -1.71}, "change_in_work_of_separation_eV_per_guest": {"r²SCAN": -1.37, "PBEsol": -1.41, "RPBE": -1.25}, "at_this_coverage": {"r²SCAN": {"J_m2": -0.28, "percent_of_the_clean_work": -5.7}}, "agreement": "The methods agree on the sign. In r²SCAN, PBEsol and RPBE it lowers the work of separation of the boundary. They span 0.16 eV, or 11% of the largest."}, "with_the_guest_left_where_that_cut_finds_it": "the same form"}, "structure": {"about": "The lowest form at the boundary, relaxed in r²SCAN, in Å, from the guest outwards. The boundary is normal to z.", "cell": [[7.877, 4.982, 0.0], [-7.877, 4.982, 0.0], [0.0, 0.0, 26.391]], "atoms": "Sc 0.00 0.00 0.00; Mo 1.28 0.88 -2.21; Mo -1.28 0.88 2.21; Mo 1.22 -2.17 -1.24; Mo -1.22 -2.17 1.24; Mo -1.91 0.88 -2.16; Mo 1.91 0.88 2.16; Mo -1.99 -2.11 -1.19; Mo 1.99 -2.11 1.19; Mo 0.42 2.88 1.22; Mo -0.42 2.88 -1.21; Mo -3.18 -0.09 -0.02; Mo 3.18 -0.09 0.02; Mo -0.33 -1.10 -3.12; Mo 0.33 -1.10 3.12; Mo 2.71 2.84 -1.19; Mo -2.71 2.84 1.19; Mo 2.83 -1.11 -3.12; Mo -2.83 -1.11 3.12; Mo -0.33 1.87 -4.14; Mo 0.33 1.88 4.14; Mo 0.32 -4.11 2.11; Mo -0.32 -4.11 -2.11; Mo 3.49 -1.11 3.12; Mo -3.49 -1.11 -3.12; Mo 4.32 -2.11 -1.20; Mo -4.32 -2.11 1.20; Mo 4.42 0.87 -2.11; Mo -4.42 0.87 2.11; Mo 1.24 3.89 -3.12; Mo -1.24 3.89 3.12; Mo 1.25 -0.12 -5.13; Mo -1.25 -0.12 5.13; Mo -1.25 -3.11 4.14; Mo 1.25 -3.11 -4.14; Mo 2.82 1.87 -4.12; Mo -2.82 1.87 4.12; Mo -1.90 -0.12 -5.12; Mo 1.90 -0.12 5.12; Mo 1.90 -3.10 4.13; Mo -1.91 -3.11 -4.13; Mo 5.05 0.86 2.12; Mo -5.05 0.86 -2.12; Mo 3.47 1.87 4.12; Mo -3.48 1.87 -4.12; Mo -6.30 -0.09 0.00; Mo 6.30 -0.09 0.00; Mo -0.33 -2.11 -6.10; Mo 0.33 -2.10 6.10; Mo 4.40 -0.11 -5.10; Mo -4.40 -0.11 5.11; Mo 5.97 -1.08 -3.12; Mo -5.98 -1.08 3.12; Mo 1.24 2.88 -6.10; Mo -1.25 2.88 6.10; Mo -1.91 2.88 -6.10; Mo 1.90 2.88 6.10; Mo 2.82 -2.11 -6.10; Mo -2.82 -2.11 6.11; Mo -0.33 0.88 -7.11; Mo 0.33 0.88 7.12; Mo -5.05 -0.12 -5.10; Mo 5.05 -0.12 5.11; Mo 3.48 -2.10 6.11; Mo -3.48 -2.11 -6.11; Mo 2.82 0.88 -7.11; Mo -2.82 0.88 7.11; Mo 3.48 0.88 7.11; Mo -3.48 0.88 -7.11; Mo 1.25 -1.12 -8.10; Mo -1.25 -1.12 8.11; Mo 1.25 -4.11 -7.11; Mo -1.25 -4.11 7.11; Mo -1.91 -1.11 -8.10; Mo 1.91 -1.11 8.10; Mo -0.33 3.87 -8.10; Mo 0.33 3.87 8.10; Mo 7.55 -0.11 -5.11; Mo -7.55 -0.11 5.11; Mo 4.40 -1.11 -8.10; Mo -4.40 -1.11 8.10; Mo 5.97 0.88 -7.11; Mo -5.97 0.88 7.11; Mo 1.25 1.88 -9.08; Mo -1.25 1.88 9.08; Mo -1.91 1.88 -9.08; Mo 1.90 1.88 9.09; Mo -0.33 -3.10 -9.08; Mo 0.33 -3.10 9.09; Mo -5.06 -1.11 -8.10; Mo 5.06 -1.11 8.10; Mo 2.82 -3.10 -9.09; Mo -2.82 -3.10 9.09; Mo -0.34 -0.13 -10.09; Mo 0.33 -0.13 10.09; Mo 4.40 1.88 -9.09; Mo -4.40 1.88 9.09; Mo 2.81 -0.13 -10.09; Mo -2.82 -0.13 10.09; Mo 3.48 -0.13 10.09; Mo -3.49 -0.13 -10.09; Mo 1.26 -2.10 -11.09; Mo -1.26 -2.10 11.09; Mo -1.89 -2.10 -11.08; Mo 1.89 -2.10 11.09; Mo -0.32 2.88 -11.09; Mo 0.32 2.89 11.09; Mo 5.96 -0.13 -10.09; Mo -5.97 -0.13 10.09; Mo 2.83 2.88 -11.09; Mo -2.83 2.88 11.09; Mo 6.64 -0.13 10.09; Mo -6.64 -0.13 -10.09; Mo 1.15 0.89 -12.00; Mo -1.15 0.89 12.00; Mo 4.41 -2.10 -11.09; Mo -4.41 -2.10 11.09; Mo -2.00 0.89 -12.00; Mo 2.00 0.89 12.00; Mo -0.42 -4.09 -12.00; Mo 0.42 -4.09 12.00; Mo 4.30 0.89 -12.00; Mo -4.30 0.89 12.00; Mo -5.15 0.89 -12.00; Mo 5.15 0.89 12.00; Mo 0.00 -1.15 -13.20; Mo 3.15 -1.15 -13.20; Mo -3.15 -1.15 -13.20; Mo 1.57 3.83 -13.20; Mo -1.58 3.83 -13.20"}, "run_times": ["relaxations with the learned potential PET-MAD, which propose the guest's sites, 3 runs (128 to 130 atoms): 83 to 220 s each on 16 vCPUs (AMD EPYC).", "r²SCAN relaxation, 11 runs (128 to 130 atoms): 177 to 1,985 s each on 8 vCPUs (AMD EPYC, Intel Xeon).", "r²SCAN single point, with a search for lower electronic states, in the DFT code, 2 runs (128 to 130 atoms): 340 to 596 s each on 16 vCPUs (AMD EPYC).", "r²SCAN single point, with a search for lower electronic states, in the DFT code, 7 runs (128 to 130 atoms): 33 to 69 s each on one H200.", "PBEsol stresses of the perfect crystal, for its lattice, in the DFT code (1 atoms): 5 s on 16 vCPUs (AMD EPYC).", "PBEsol single point, with a search for lower electronic states, in the DFT code, 4 runs (128 to 130 atoms): 19 to 28 s each on one H200.", "PBEsol single point, with a search for lower electronic states, in the DFT code, 2 runs (128 to 130 atoms): 144 to 279 s each on 16 vCPUs (AMD EPYC).", "RPBE stresses of the perfect crystal, for its lattice, in the DFT code (1 atoms): 4 s on 16 vCPUs (AMD EPYC).", "RPBE single point, with a search for lower electronic states, in the DFT code, 4 runs (128 to 130 atoms): 20 to 36 s each on one H200.", "RPBE single point, with a search for lower electronic states, in the DFT code, 2 runs (128 to 130 atoms): 100 to 261 s each on 16 vCPUs (AMD EPYC).", "r²SCAN relaxation, 2 runs (130 atoms): 19 to 25 s each on one H200."]}